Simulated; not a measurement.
{"formula": "RaGdCuS3", "space_group": "Cmcm", "property": "band gap", "method": {"name": "HSE06, without phonons or spin–orbit coupling, but for the values that name the coupling", "program": "dft", "known_error": "In our tests on 80 compounds of Cu or Ag, HSE06 missed the measured gap by 0.35 eV on average, and was usually too narrow."}, "notes": ["Whether the gap is direct is judged in the zone of the magnetic cell, which is twice as large as the crystal's primitive cell and folds its bands.", "That is with the moments along c, and is only an estimate, since a magnet's band edges may be other states in the two methods.", "The remaining notes are on the crystal's structure and ground state.", "Rough estimates, from structures that learned potentials relaxed, put some other structures of this formula higher, and DFT didn't calculate them.", "Nearly all the compounds of Ra from which the hull is built are copies of like elements' compounds, so a missing competing phase is likelier than usual.", "r²SCAN can choose the wrong magnetic order, or give one to a crystal that really has none."], "values": {"band_gap_eV": 2.2, "gap_type": "indirect", "least_direct_gap_eV": 2.42, "band_gap_with_spin_orbit_eV": 2.2}, "structure": {"cell": {"a": 4.072, "b": 13.861, "c": 10.363}, "sites": [["Ra", "4c", 0, 0.2576, 0.25], ["Gd", "4a", 0, 0, 0], ["Cu", "4c", 0, 0.5339, 0.25], ["S", "4c", 0, 0.9389, 0.25], ["S", "8f", 0, 0.3709, 0.5643]], "relaxed_in": "r²SCAN", "starting_structure": "a guess, made by putting other elements into another crystal's structure, with its cell estimated from like compounds, by learned potentials and a fit to DFT's volumes"}, "ground_state": {"method": "r²SCAN", "program": "dft", "energy_above_hull_meV_per_atom": 0, "band_gap_eV": 1.52, "band_gap_with_spin_orbit_eV": 1.52, "magnetic_order": "antiferromagnetic"}, "notes_on_the_results": {"notes": ["Spin–orbit coupling doesn't change the gap in r²SCAN on this structure, and so is taken not to change HSE06's."]}, "run_times": {"this_property": ["HSE06 single point (24 atoms, 8 k-points, spin-polarised): 47 s on 32 vCPUs (Intel Xeon)."]}}